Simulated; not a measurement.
{"material": "P6₃/mmc Ti₂AlN(0001) on P6₃/mmc Al₅C₃N(0001)", "family": "metals on semiconductors and insulators", "design": {"substrate": "Al5C3N", "film": "Ti2AlN", "fit": 1}, "method": "One abrupt interface between two stoichiometric slabs in vacuum, at 0 K, with the film strained to the substrate. Indices are on the axes of each space group's standard setting. Each crystal was relaxed beforehand in r²SCAN+rVV10 in VASP. The learned potential PET-MAD ranked its faces and endings, and with D3 chose the arrangement, and but for magnetic metals and some other magnets set the film's thinning and inner displacements and each slab's far face, which DFT holds as they are. r²SCAN+rVV10 in our DFT code (PAW, 480 eV, dipole correction) relaxed up to 6 Å on each side of the interface, and the same atoms of each slab alone, for up to three pairs of endings. The values are those of the pair with the highest work of separation less the cost of its two cuts, which is the potential's less what the bare slabs gain in DFT. Band edges are those of the unstrained bulk crystals in HSE06, plus any spin–orbit shift from r²SCAN in VASP, lined up by the atoms' potentials in each slab's middle, and followed to the interface along any field there.", "check_against_measurements": {"summary": "The barriers were compared with published measurements on 249 pairs, whatever face was measured and with a pair's two barriers related by its measured gap, and were 0.45 eV off for electrons and 0.53 for holes (root mean square), with the largest misses on wide gaps. Their differences between two substrates under one metal beat predicting none, though for electrons only narrowly without the gaps of over 5 eV, but those between two metals on one substrate didn't: they were 0.44 eV off against 0.38, though 70% of those measured at 0.2 eV or more had the right sign. The works were compared with those of 62 pairs, mostly from liquid drops on ceramics or glass and then raised by 28% (the median by which the solid metals' calculated surface energies exceed their liquids' measured surface tensions), and were 0.76 J/m² too high on average, most of all on nitrides, SiC and diamond, and their differences were worse than predicting none (1.04 against 0.54 J/m²). The dipole is unchecked. Where two metals' barriers were calculated to differ by 0.65 eV or more, the measured difference was typically a third of that, so a ranking of metals is the calculation's, and may not hold in real contacts. The 25 electron barriers that were calculated at 0.6 eV or less, with 1.5 eV or more for holes, were 0.5 eV too low on average. About a fifth of the library was added after this comparison: most of its magnets, ordered alloys and semimetals, every crystal of over 24 atoms, and those with Pr, Nd or a noble gas. Eleven electron barriers with those metals, seven of them Cr's, were then 0.77 eV off, or 0.43 without Cr on BN, which was 2.2 eV too low. Three more were stopped unfinished.", "properties": {"electron barrier": {"bar": "missed, with an error in a change of substrate of 0.63 eV, against a bar of 0.40 and 1.31 for predicting no change", "least_change_taken_as_resolved": "0.65 eV"}, "hole barrier": {"bar": "missed, with an error in a change of substrate of 0.80 eV, against a bar of 0.40 and 1.71 for predicting no change", "least_change_taken_as_resolved": "0.8 eV"}}, "failed": {"a barrier's change between two metals on one substrate": "an error of 0.44 eV, against a bar of 0.40 and 0.38 for predicting no change", "work of separation": "an error in a change of 1.04 J/m², against a bar of 0.45 and 0.54 for predicting no change"}}, "known_limit": "Against measurements of liquid metals on crystals with a gap, this method's works of separation did worse than predicting no change. They are those of ideal, clean faces, and can be many times the measured ones, above all on diamond, SiC and nitrides.", "warnings": ["Nothing tests how far the two crystals would react in time, or whether this interface could be grown. Other faces, endings or oxygen contents can give very different values."], "substrate": {"formula": "Al5C3N", "space_group": "P6_3/mmc", "lattice_lengths_A": [3.322, 3.322, 20.757], "face": "(0001)", "cells_in_the_ending": 1, "outer_planes_before_relaxing": "AlC, Al at 2.2 Å", "on_the_relaxed_bare_face": "each element's outermost atom lies at a depth of 0.0 Å for Al, 0.2 Å for C and 8.4 Å for N", "hse06_gap_eV": 2.3, "r2scan_rvv10_gap_without_spin_orbit_coupling_eV": 1.8, "spin_orbit_coupling_included": false, "bare_ionisation_energy_eV": 4.83, "bare_electron_affinity_eV": 2.53}, "film": {"formula": "Ti2AlN", "space_group": "P6_3/mmc", "lattice_lengths_A": [2.975, 2.975, 13.605], "face": "(0001)", "cells_in_the_ending": 1, "outer_planes_before_relaxing": "Ti, N at 1.2 Å, Ti at 2.3 Å", "on_the_relaxed_bare_face": "each element's outermost atom lies at a depth of 0.0 Å for Ti, 1.2 Å for N and 4.6 Å for Al", "note": "The lattice lengths are the unstrained crystal's, and the bare levels the strained film's.", "bare_work_function_eV": 4.88}, "fit": "9 cells of Ti₂AlN(0001) on 7 of Al₅C₃N(0001), with [2-1-10] along [5-4-10], in 66.9 Å² and 198 atoms; the film is strained by −1.5% and −1.5% in the plane and +1.0% along its normal", "values": {"electron_barrier_eV": 0.3, "hole_barrier_eV": 2.01, "work_of_separation_J_per_m2": 2.11, "shortest_distance_across_A": 2.49, "interface_dipole_eV": 2.06}, "standard_errors": {}, "definitions": {"electron_barrier_eV": "The substrate's conduction edge less the Fermi level.", "hole_barrier_eV": "The Fermi level less the substrate's valence edge.", "work_of_separation_J_per_m2": "The energy to part the interface into two relaxed slabs, with the film still strained.", "shortest_distance_across_A": "The shortest distance between an atom of the substrate and one of the film.", "interface_dipole_eV": "How far joining raises the film's levels against the substrate's, from where a common vacuum level puts them."}, "search": ["the learned potential PET-MAD, with D3's dispersion, relaxed 64 placings of 4 pairs of endings, and has a work of separation of 2.59 J/m² for this one", "Al₅C₃N ends, before relaxing and in one cell of its face, in AlC, Al at 2.2 Å", "Ti₂AlN ends, before relaxing and in one cell of its face, in Ti, N at 1.2 Å, Ti at 2.3 Å"], "other_endings": ["in the same DFT with Al₅C₃N ending in AlN, AlC at 2.1 Å, which ranks 0.61 J/m² behind: electron barrier 0.02 eV, hole barrier 2.28 eV, dipole +1.89 eV and work of separation 1.50 J/m², with a bare ionisation energy of 5.27 eV for Al₅C₃N and Ti–N nearest across (its joined cell's furthest atom, of N, moved 0.46 Å; less sure, for charge in r²SCAN's own bands)"], "bonding": "shortest distance across 2.49 Å (Ti–Al, the film's atom first); contacts within 1.17 times their covalent radii and 0.7 Å of both atoms' shortest: Ti–Al 26.9 per nm² at 2.49–3.03 Å, Ti–C 9.0 per nm² at 2.59–2.64 Å", "structure": {"cell_A": [[-1.661, 8.631, 0.0], [-6.645, -5.754, 0.0], [0.0, 0.0, 46.08]], "symbols": "Al N Al C Al C Al C Al Al N Al C Al C Al C Al Al N Al C Al C Al C Al Al N Al C Al C Al C Al Al N Al C Al C Al C Al Al N Al C Al C Al C Al Al N Al C Al C Al C Al Al N Al C Al C Al C Al Al N Al C Al C Al C Al Al N Al C Al C Al C Al Al N Al C Al C Al C Al Al N Al C Al C Al C Al Al N Al C Al C Al C Al Al N Al C Al C Al C Al Al Ti N Ti Al Ti N Ti Al Ti N Ti Al Ti N Ti Al Ti N Ti Al Ti N Ti Al Ti N Ti Al Ti N Ti Al Ti N Ti Al Ti N Ti Al Ti N Ti Al Ti N Ti Al Ti N Ti Al Ti N Ti Al Ti N Ti Al Ti N Ti Al Ti N Ti Al Ti N Ti", "substrate_atoms": 126, "positions_from_the_learned_potential_A": [[-3.32, -1.92, 7.03], [-4.98, -2.88, 6.89], [-4.98, -2.88, 8.92], [-3.32, -1.92, 9.24], [-3.32, -1.92, 11.15], [-4.98, -2.88, 12.14], [-4.98, -0.96, 13.13], [-4.98, -0.96, 15.05], [-4.98, -2.88, 15.34], [-4.98, -0.96, 17.33], [-4.98, -2.88, 17.33], [-4.98, -2.88, 19.32], [-4.98, -0.96, 19.61], [-5.0, -0.96, 21.52], [-4.99, -2.85, 22.49], [-3.3, -1.98, 23.42], [-3.24, -1.99, 25.3], [-4.93, -2.8, 25.62], [-4.98, 0.96, 7.03], [-6.64, -0.0, 6.89], [-6.64, -0.0, 8.92], [-4.98, 0.96, 9.24], [-4.98, 0.96, 11.15], [-6.64, 0.0, 12.14], [-6.64, 1.92, 13.13], [-6.64, 1.92, 15.05], [-6.64, 0.0, 15.34], [-6.64, 1.92, 17.33], [-6.64, 0.0, 17.33], [-6.64, 0.0, 19.32], [-6.64, 1.92, 19.61], [-6.63, 1.9, 21.52], [-6.65, 0.0, 22.61], [-4.99, 0.98, 23.54], [-4.95, 0.92, 25.53], [-6.64, 0.0, 25.66], [-1.66, 0.96, 7.03], [-3.32, -0.0, 6.89], [-3.32, -0.0, 8.92], [-1.66, 0.96, 9.24], [-1.66, 0.96, 11.15], [-3.32, 0.0, 12.14], [-3.32, 1.92, 13.13], [-3.32, 1.92, 15.05], [-3.32, 0.0, 15.34], [-3.32, 1.92, 17.33], [-3.32, 0.0, 17.33], [-3.32, 0.0, 19.32], [-3.32, 1.92, 19.61], [-3.33, 1.89, 21.52], [-3.32, 0.02, 22.62], [-1.66, 0.96, 23.53], [-1.66, 0.96, 25.76], [-3.29, -0.15, 25.48], [-3.32, 3.83, 7.03], [-4.98, 2.87, 6.89], [-4.98, 2.87, 8.92], [-3.32, 3.83, 9.24], [-3.32, 3.84, 11.15], [-4.98, 2.88, 12.14], [-4.98, 4.8, 13.13], [-4.98, 4.8, 15.05], [-4.98, 2.88, 15.34], [-4.98, 4.8, 17.33], [-4.98, 2.88, 17.33], [-4.98, 2.88, 19.32], [-4.98, 4.8, 19.61], [-4.98, 4.79, 21.48], [-5.0, 2.86, 22.49], [-3.4, 3.84, 23.42], [-3.43, 3.8, 25.3], [-5.07, 2.89, 25.62], [-6.64, 3.83, 7.03], [-8.3, 2.87, 6.89], [-8.3, 2.87, 8.92], [-6.64, 3.83, 9.24], [-6.64, 3.84, 11.15], [0.0, 0.0, 12.14], [-6.64, -3.84, 13.13], [-6.64, -3.84, 15.05], [0.0, 0.0, 15.34], [-6.64, -3.84, 17.33], [0.0, 0.0, 17.33], [0.0, 0.0, 19.32], [-6.64, -3.84, 19.61], [-6.66, -3.82, 21.52], [-0.02, -0.0, 22.61], [-6.61, 3.9, 23.42], [-6.62, 3.95, 25.3], [-6.53, -5.65, 25.49], [-6.64, -1.92, 7.03], [-1.66, 2.87, 6.89], [-1.66, 2.87, 8.92], [-6.64, -1.92, 9.24], [-6.64, -1.92, 11.15], [-1.66, 2.88, 12.14], [-1.66, 4.8, 13.13], [-1.66, 4.8, 15.05], [-1.66, 2.88, 15.34], [-1.66, 4.8, 17.33], [-1.66, 2.88, 17.33], [-1.66, 2.88, 19.32], [-1.66, 4.8, 19.61], [-1.65, 4.81, 21.53], [-1.65, 2.86, 22.62], [-6.63, -1.92, 23.54], [-6.7, -1.93, 25.53], [-1.81, 2.93, 25.48], [-1.66, 6.71, 7.03], [-3.32, 5.75, 6.89], [-3.32, 5.75, 8.92], [-1.66, 6.71, 9.24], [-1.66, 6.71, 11.15], [-3.32, 5.75, 12.14], [-1.66, -0.96, 13.13], [-1.66, -0.96, 15.05], [-3.32, 5.75, 15.34], [-1.66, -0.96, 17.33], [-3.32, 5.75, 17.33], [-3.32, 5.75, 19.32], [-1.66, -0.96, 19.61], [-1.63, -0.95, 21.52], [-3.3, 5.75, 22.49], [-1.67, 6.7, 23.54], [-1.65, 6.77, 25.54], [-3.29, 5.68, 25.62], [-4.98, 4.8, 39.19], [-3.88, 3.52, 36.95], [-5.54, 3.2, 35.77], [-4.99, 4.79, 34.59], [-3.88, 3.51, 32.37], [-4.99, 4.8, 30.14], [-5.5, 3.18, 29.01], [-3.76, 3.64, 27.75], [-3.88, -0.96, 39.19], [-2.77, -2.24, 36.95], [-4.43, -2.56, 35.77], [-3.88, -0.96, 34.59], [-2.77, -2.24, 32.37], [-3.9, -0.95, 30.14], [-4.47, -2.59, 29.01], [-2.94, -2.2, 27.74], [-4.43, 1.92, 39.19], [-3.33, 0.64, 36.95], [-4.99, 0.32, 35.77], [-4.43, 1.92, 34.59], [-3.33, 0.64, 32.37], [-4.41, 1.93, 30.14], [-4.99, 0.32, 28.95], [-3.32, 0.75, 27.82], [-2.77, 6.71, 39.19], [-1.66, 5.43, 36.95], [-3.33, 5.12, 35.77], [-2.77, 6.71, 34.59], [-1.67, 5.43, 32.37], [-2.79, 6.73, 30.15], [-3.34, 5.16, 29.01], [-1.67, 5.48, 27.8], [-1.66, 0.96, 39.19], [-0.56, -0.32, 36.95], [-2.22, -0.64, 35.77], [-1.67, 0.96, 34.59], [-0.56, -0.32, 32.37], [-1.67, 0.96, 30.16], [-2.28, -0.62, 28.98], [-0.66, -0.37, 27.83], [-2.22, 3.84, 39.19], [-1.11, 2.56, 36.95], [-2.77, 2.24, 35.77], [-2.22, 3.84, 34.59], [-1.11, 2.56, 32.37], [-2.2, 3.85, 30.14], [-2.72, 2.28, 28.98], [-1.01, 2.49, 27.82], [-7.2, 2.88, 39.19], [-6.09, 1.6, 36.95], [-7.76, 1.28, 35.77], [-7.2, 2.88, 34.59], [-6.1, 1.6, 32.37], [-7.2, 2.86, 30.14], [-7.76, 1.28, 28.95], [-6.05, 1.58, 27.8], [-6.09, -2.88, 39.19], [-4.99, -4.16, 36.95], [-6.65, -4.48, 35.77], [-6.1, -2.88, 34.59], [-4.99, -4.16, 32.37], [-6.1, -2.9, 30.14], [-6.64, -4.54, 28.98], [-6.6, 4.31, 27.74], [-6.65, 0.0, 39.19], [-5.54, -1.28, 36.95], [-7.2, -1.6, 35.77], [-6.65, -0.0, 34.59], [-5.54, -1.28, 32.37], [-6.65, -0.0, 30.14], [-7.21, -1.6, 28.95], [-5.58, -1.31, 27.8]], "relaxed_positions_A": [[-3.32, -1.92, 7.03], [-4.98, -2.88, 6.89], [-4.98, -2.88, 8.92], [-3.32, -1.92, 9.24], [-3.32, -1.92, 11.15], [-4.98, -2.88, 12.14], [-4.98, -0.96, 13.13], [-4.98, -0.96, 15.05], [-4.98, -2.88, 15.34], [-4.98, -0.96, 17.33], [-4.98, -2.88, 17.33], [-4.98, -2.88, 19.32], [-4.98, -0.96, 19.61], [-5.0, -0.96, 21.54], [-4.99, -2.86, 22.47], [-3.29, -1.95, 23.44], [-3.25, -1.99, 25.3], [-4.91, -2.84, 25.69], [-4.98, 0.96, 7.03], [-6.64, -0.0, 6.89], [-6.64, -0.0, 8.92], [-4.98, 0.96, 9.24], [-4.98, 0.96, 11.15], [-6.64, 0.0, 12.14], [-6.64, 1.92, 13.13], [-6.64, 1.92, 15.05], [-6.64, 0.0, 15.34], [-6.64, 1.92, 17.33], [-6.64, 0.0, 17.33], [-6.64, 0.0, 19.32], [-6.64, 1.92, 19.61], [-6.63, 1.9, 21.54], [-6.64, 0.0, 22.57], [-4.98, 0.97, 23.57], [-4.97, 0.95, 25.55], [-6.64, -0.0, 25.72], [-1.66, 0.96, 7.03], [-3.32, -0.0, 6.89], [-3.32, -0.0, 8.92], [-1.66, 0.96, 9.24], [-1.66, 0.96, 11.15], [-3.32, 0.0, 12.14], [-3.32, 1.92, 13.13], [-3.32, 1.92, 15.05], [-3.32, 0.0, 15.34], [-3.32, 1.92, 17.33], [-3.32, 0.0, 17.33], [-3.32, 0.0, 19.32], [-3.32, 1.92, 19.61], [-3.32, 1.88, 21.53], [-3.31, 0.02, 22.57], [-1.66, 0.96, 23.63], [-1.66, 0.96, 25.74], [-3.32, -0.16, 25.66], [-3.32, 3.83, 7.03], [-4.98, 2.87, 6.89], [-4.98, 2.87, 8.92], [-3.32, 3.83, 9.24], [-3.32, 3.84, 11.15], [-4.98, 2.88, 12.14], [-4.98, 4.8, 13.13], [-4.98, 4.8, 15.05], [-4.98, 2.88, 15.34], [-4.98, 4.8, 17.33], [-4.98, 2.88, 17.33], [-4.98, 2.88, 19.32], [-4.98, 4.8, 19.61], [-4.98, 4.8, 21.5], [-5.0, 2.86, 22.47], [-3.37, 3.83, 23.44], [-3.42, 3.81, 25.31], [-5.05, 2.91, 25.69], [-6.64, 3.83, 7.03], [-8.3, 2.87, 6.89], [-8.3, 2.87, 8.92], [-6.64, 3.83, 9.24], [-6.64, 3.84, 11.15], [0.0, 0.0, 12.14], [-6.64, -3.84, 13.13], [-6.64, -3.84, 15.05], [0.0, 0.0, 15.34], [-6.64, -3.84, 17.33], [0.0, 0.0, 17.33], [0.0, 0.0, 19.32], [-6.64, -3.84, 19.61], [-6.68, -3.82, 21.53], [-0.02, -0.0, 22.57], [-6.63, 3.88, 23.44], [-6.62, 3.94, 25.31], [-6.5, -5.67, 25.66], [-6.64, -1.92, 7.03], [-1.66, 2.87, 6.89], [-1.66, 2.87, 8.92], [-6.64, -1.92, 9.24], [-6.64, -1.92, 11.15], [-1.66, 2.88, 12.14], [-1.66, 4.8, 13.13], [-1.66, 4.8, 15.05], [-1.66, 2.88, 15.34], [-1.66, 4.8, 17.33], [-1.66, 2.88, 17.33], [-1.66, 2.88, 19.32], [-1.66, 4.8, 19.61], [-1.65, 4.82, 21.54], [-1.65, 2.86, 22.57], [-6.64, -1.93, 23.57], [-6.66, -1.93, 25.55], [-1.8, 2.96, 25.66], [-1.66, 6.71, 7.03], [-3.32, 5.75, 6.89], [-3.32, 5.75, 8.92], [-1.66, 6.71, 9.24], [-1.66, 6.71, 11.15], [-3.32, 5.75, 12.14], [-1.66, -0.96, 13.13], [-1.66, -0.96, 15.05], [-3.32, 5.75, 15.34], [-1.66, -0.96, 17.33], [-3.32, 5.75, 17.33], [-3.32, 5.75, 19.32], [-1.66, -0.96, 19.61], [-1.63, -0.94, 21.53], [-3.3, 5.75, 22.47], [-1.67, 6.71, 23.57], [-1.66, 6.73, 25.55], [-3.32, 5.68, 25.69], [-4.98, 4.8, 39.35], [-3.88, 3.52, 37.11], [-5.54, 3.2, 35.93], [-4.99, 4.8, 34.75], [-3.88, 3.52, 32.53], [-4.99, 4.8, 30.25], [-5.5, 3.19, 29.13], [-3.77, 3.63, 27.87], [-3.88, -0.96, 39.35], [-2.77, -2.24, 37.11], [-4.43, -2.56, 35.93], [-3.88, -0.96, 34.75], [-2.77, -2.24, 32.53], [-3.91, -0.95, 30.28], [-4.46, -2.59, 29.13], [-2.92, -2.19, 27.87], [-4.43, 1.92, 39.35], [-3.33, 0.64, 37.11], [-4.99, 0.32, 35.93], [-4.43, 1.92, 34.75], [-3.33, 0.64, 32.53], [-4.41, 1.93, 30.27], [-5.0, 0.32, 29.07], [-3.33, 0.73, 27.99], [-2.77, 6.71, 39.35], [-1.66, 5.43, 37.11], [-3.33, 5.12, 35.93], [-2.77, 6.71, 34.75], [-1.67, 5.43, 32.53], [-2.79, 6.73, 30.27], [-3.34, 5.16, 29.13], [-1.69, 5.49, 27.88], [-1.66, 0.96, 39.35], [-0.56, -0.32, 37.11], [-2.22, -0.64, 35.93], [-1.67, 0.96, 34.75], [-0.56, -0.32, 32.53], [-1.66, 0.96, 30.32], [-2.29, -0.63, 29.12], [-0.64, -0.37, 27.99], [-2.22, 3.84, 39.35], [-1.11, 2.56, 37.11], [-2.77, 2.24, 35.93], [-2.22, 3.84, 34.75], [-1.11, 2.56, 32.53], [-2.2, 3.86, 30.28], [-2.74, 2.3, 29.12], [-1.04, 2.51, 28.0], [-7.2, 2.88, 39.35], [-6.09, 1.6, 37.11], [-7.76, 1.28, 35.93], [-7.2, 2.88, 34.75], [-6.1, 1.6, 32.53], [-7.2, 2.85, 30.28], [-7.75, 1.27, 29.07], [-6.03, 1.58, 27.88], [-6.09, -2.88, 39.35], [-4.99, -4.16, 37.11], [-6.65, -4.47, 35.93], [-6.1, -2.88, 34.75], [-4.99, -4.16, 32.53], [-6.1, -2.89, 30.28], [-6.62, -4.54, 29.12], [-6.61, 4.32, 27.87], [-6.65, 0.0, 39.35], [-5.54, -1.28, 37.11], [-7.2, -1.6, 35.93], [-6.65, -0.0, 34.75], [-5.54, -1.28, 32.53], [-6.65, -0.0, 30.27], [-7.2, -1.59, 29.07], [-5.58, -1.34, 27.88]], "largest_force_eV_per_A": 0.054}, "run_times": ["structure search with the learned potential PET-MAD and D3 (198 atoms): 557 s on 16 vCPUs (AMD EPYC).", "r²SCAN+rVV10 potentials and edges of a bulk crystal in our DFT code (18 atoms): 10 s on 16 vCPUs (AMD EPYC).", "HSE06 band edges of a bulk crystal in our DFT code (18 atoms): 8 s on 16 vCPUs (AMD EPYC).", "r²SCAN+rVV10 relaxation of a slab in our DFT code, 5 runs (72 to 198 atoms): 33 to 261 s each on 16 vCPUs (AMD EPYC, Intel Xeon).", "r²SCAN+rVV10 single point of a slab in our DFT code, 5 runs (72 to 198 atoms): 63 to 281 s each on 16 vCPUs (AMD EPYC, Intel Xeon)."]}